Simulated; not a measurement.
{"reaction": "SiH(N(CH3)2)3 + H → Si(N(CH3)2)3 + H2", "what": "Abstraction in the gas: H takes H from Si.", "about": "One reaction of two uncharged molecules in the gas. The first is a precursor for atomic layer or chemical vapour deposition, a fragment of one or the product of its earlier exchanges, and the other a co-reactant, etchant, by-product or radical that it may meet. Such reactions run where doses overlap, and are only analogues of those on a surface. The reaction was listed by rule, so the same pair may react faster in another way, and its molecules may never have been made. Each is taken as a monomer, though some, such as BH3 and many of Al's, dimerise. Formulas show which atoms are joined, and no multiple bonds.", "method": {"program": "PySCF 2.15.1, in Gaussian basis sets with density fitting. Elements beyond Kr have scalar-relativistic core potentials, and lighter ones no relativity.", "search": "The learned potential OrbMol-v2 searched each molecule's shapes, conformers and spins. It sought the path from random guesses with the bonds half made, and by drawing the free molecules together, and followed each saddle down on both sides. Isomers of one complex are taken to interconvert freely.", "structures": "The lowest few forms of each molecule and the lowest path's saddles were relaxed in ωB97X-D3(BJ), in def2-TZVP with def2-SVP on C and H. So were that path's intermediates, and the reactants' complex and the deepest one where the potential binds them by over 34 kJ/mol, in one whole spin. That functional also gave the harmonic vibrations (by finite differences), the dipoles, the Mayer bond orders and the Hirshfeld charges, whose free atoms are spherical, spin-restricted Hartree–Fock ones.", "energies": "Single points on those structures in def2-TZVPD, with no counterpoise correction. ωB97M-V is the main method, and each molecule has the spin that is lowest in it. Open shells are unrestricted, and so is a singlet saddle, pair's complex or molecule with a partly filled d shell, where ωB97X-D3(BJ) finds that lower. Those states were tested for stability only in that functional, from which the others start. The d⁰ molecules of Cr, Ru and Os were tested too, unless a doubt says otherwise, but are taken as open shells only where all four functionals prefer that by 8 kJ/mol or more, since exact exchange favours it. Other singlet molecules are restricted and untested. r²SCAN has no exact exchange, and usually puts barriers too low. Spin–orbit coupling is left out, but for the levels of free O, OH and halogen atoms, which are from separate first-order PBE0 runs in our DFT code.", "thermal_terms": "Ideal gases at 1 bar, of rigid rotors with unscaled harmonic vibrations, each in one conformer. The entropy of modes under about 100 cm⁻¹ is damped by Grimme's formula. All the methods share these terms.", "rates": "Transition-state theory from the free reactants over each saddle, with Eckart's tunnelling. That is in series with their meeting, as hard spheres 5 Å across, and with the products' parting, by detailed balance with such a meeting (or for a single product, with its falling apart at kT/h). They're forward rates, in the limit of high pressure, with any complex in a steady state. An error of 10 kJ/mol changes one eightfold at 300 °C. The shared entropies' error can be tenfold too, and isn't in the spread."}, "known_errors": ["Against measurements on small molecules, ωB97M-V missed three of our five marks. Its reaction enthalpies are off by 7 kJ/mol on average (8%) in 27 cases with no transition metal, which passed, and by 20 (24%) in 14 with one, which missed. Its 16 rates of abstraction are off threefold on average, which passed. Its 12 other rates are off twentyfold, and their changes between like cases by 106%, which missed. The worst are its only two of transition metals: Ti(NMe2)4 with NH3 is ten million times too slow, for no known reason, and Fe(CO)4 with H2, which changes spin, 20,000 times too fast. Its 20 activation energies are off by 7 kJ/mol (42%), which missed. In that order CCSD(T), which lacks that Ti case, is off by 6%, 16%, elevenfold, eightfold and 21%. Four more cases have no calculated rate. Nearly all the rates are of silanes and germanes, and none is of Mo, W, Ru, Rh or Ir, nor of an exchange between centres, a silylation, an addition to an oxo or a transfer of O.", "In 47 random cases with a rate, most of them small, a separate search from other random starts gave one over ten times higher in 1 (2%), by 300,000 times, and over ten times lower in 2.", "DFT refines only the potential's lowest saddle for a stage, unless that fails. "], "molecules": {"SiH(N(CH3)2)3": {"spin": "singlet", "reacting_bonds": ["Si–H 1.49 Å, order 0.97"], "charges_e": ["Si +0.41"], "dipole_D": 1.03, "symmetry_number": 3}, "H": {"spin": "doublet", "dipole_D": 0.0, "symmetry_number": 1}, "Si(N(CH3)2)3": {"spin": "doublet", "dipole_D": 1.0, "symmetry_number": 3}, "H2": {"spin": "singlet", "reacting_bonds": ["H–H 0.76 Å, order 1.00"], "dipole_D": 0.0, "symmetry_number": 2}}, "reaction_enthalpy_at_298_K_kJ_mol": {"ωB97M-V": -30.2, "PW6B95-D3(BJ)": -44.1, "PBE0-D3(BJ)": -40.6, "r²SCAN-D4": -56.0, "range": "25.8 kJ/mol, 60% of their mean size", "signs": "agree"}, "of_which_zero_point_kJ_mol": 0.9, "reaction_entropy_at_298_K_J_mol_K": 36.3, "ωB97M-V_reaction_free_energy_at_1_bar_kJ_mol": {"100 °C": -43.5, "200 °C": -46.9, "300 °C": -50.2, "400 °C": -53.4}, "paths": [{"whole_spin": "doublet", "tries": 200, "path": "The lowest found. A lower one may exist.", "stages": [{"saddle_between": "the reactants' complex and the products' complex, by descents on the potential, whose saddle is like this one", "imaginary_mode_cm-1": "894i", "enthalpy_over_the_free_reactants_at_298_K_kJ_mol": {"ωB97M-V": 10.5, "PW6B95-D3(BJ)": -1.6, "PBE0-D3(BJ)": -6.5, "r²SCAN-D4": -19.0, "range": "29.5 kJ/mol, 314% of their mean size", "signs": "differ"}, "of_which_zero_point_kJ_mol": -3.1, "entropy_at_298_K_J_mol_K": -77.4, "parting": ["Si–H 1.65 Å, order 0.69"], "forming": ["H–H 1.09 Å, order 0.25"], "charge_on_the_first_reactants_atoms_e": 0.08, "spin_on_them": 0.47, "structure_Å": "C 0.00 0.00 0.00; H 0.87 -0.65 -0.21; H 0.14 0.95 -0.55; H 0.01 0.23 1.08; N -1.23 -0.67 -0.37; C -2.44 0.07 -0.07; H -2.49 0.32 1.00; H -3.32 -0.54 -0.32; H -2.50 1.02 -0.64; Si -1.24 -2.05 -1.38; H 0.11 -2.88 -0.90; N -1.23 -1.64 -3.05; C -0.91 -0.31 -3.54; H 0.10 -0.26 -3.99; H -1.63 0.00 -4.32; H -0.96 0.42 -2.72; C -1.19 -2.67 -4.07; H -1.40 -3.65 -3.62; H -0.19 -2.73 -4.55; H -1.94 -2.48 -4.86; N -2.57 -3.09 -1.11; C -2.61 -3.89 0.10; H -1.64 -3.86 0.62; H -3.39 -3.53 0.80; H -2.83 -4.95 -0.13; C -3.79 -3.11 -1.88; H -3.69 -2.45 -2.76; H -4.03 -4.13 -2.24; H -4.65 -2.76 -1.28; H 0.96 -3.41 -0.47"}]}], "rates": {"°C": [100, 200, 300, 400], "log10_rate_constant_cm3_per_molecule_and_s": {"ωB97M-V": [-11.7, -11.3, -11.0, -10.8], "PW6B95-D3(BJ)": [-10.3, -10.1, -10.1, -10.0], "PBE0-D3(BJ)": [-9.6, -9.6, -9.6, -9.6], "r²SCAN-D4": [-8.7, -8.7, -8.8, -8.9], "range": [3.0, 2.6, 2.2, 1.9]}, "ωB97M-V_log10_chance_per_collision": [-3.1, -2.7, -2.5, -2.3], "ωB97M-V_limited_at_300_°C_by": "a saddle", "ωB97M-V_tunnelling_factor_at_the_highest_saddle": [1.7, 1.4, 1.3, 1.2]}, "doubts": ["Some of these results are doubtful; see the notes after them."], "notes_on_the_results": {"doubts": ["On the potential the doublet saddle's descent towards the reactants stops in a strained form, about 21 kJ/mol over them. The way between the two wasn't sought, so the barrier may be higher."]}, "run_times": ["search over shapes, conformers and spins, with the learned potential OrbMol-v2, 2 runs (28 to 29 atoms): 83 to 133 s each on 16 vCPUs (AMD EPYC).", "ωB97X-D3(BJ) relaxations and vibrations, and single points in four functionals, in PySCF, 2 runs (28 to 29 atoms): 1,733 to 2,529 s each on 16 vCPUs (AMD EPYC).", "ωB97X-D3(BJ) relaxations and vibrations, and single points in four functionals, in PySCF, 2 runs (1 to 2 atoms): 3 to 8 s each on 4 vCPUs (AMD EPYC).", "search over shapes, conformers and spins, with the learned potential OrbMol-v2 (2 atoms): 12 s on 4 vCPUs (Intel Xeon).", "search for a reaction's path, with the learned potential OrbMol-v2, 2 runs (30 atoms): 1,348 to 1,687 s each on 16 vCPUs (AMD EPYC).", "ωB97X-D3(BJ) saddle search and vibrations, and single points in four functionals, in PySCF (30 atoms): 3,885 s on 16 vCPUs (AMD EPYC)."]}